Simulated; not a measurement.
{"film": "amorphous In–Ga–Zn oxide (In:Ga:Zn = 1:2:1)", "defect": "one H in an oxygen vacancy", "series": "Single H atoms in oxygen vacancies in amorphous In–Ga–Zn oxide (In:Ga:Zn = 1:2:1), from site to site", "method": "Plane-wave PAW DFT in our DFT code, at the one k-point (¼, ¼, ¼) and at the film's own fixed lattice. r²SCAN found the structures, with the middle of a smooth cutoff at 330 eV in the searches and then at 540 eV. HSE06, DD-PBE0 and HISS are single points at those structures, at 510 eV. DD-PBE0 has 1/ε∞ = 0.287 of exact exchange, by the film's calculated ε∞, and HISS is a double range-separated hybrid. An even number of electrons was relaxed without spin, and then tested for a lower magnetic state in r²SCAN, but in the hybrids only at saddles with a narrow gap. \"HSE06, relaxed\" is no single point, but has each structure converged again in HSE06. At each charge DFT relaxed starting structures about the site, and for a full shell that stayed there a learned potential proposed more. The lowest form at the site was taken, which needn't be the lowest in the cell. Where hops were searched, it then settled, step by step, into any lower minimum that it reaches with its electrons kept, either over less than 0.2 eV or, if that minimum is no hop away, by a way no higher than its lowest hop. Values are for the settled form unless they say otherwise. Only forms with the H on metal were searched, and a hydroxyl beside trapped electrons may lie lower. Further electrons count as the defect's if a metal within 4.2 Å of the H has a good share of them, so their trap may be a new bond beside it. Some starts at −1 moved metals or an O by 1 to 3 Å to make room for one, and how fast such a form arises is unknown. The learned potential followed up only the first round of those starts, and only where that gave a new or lower form. A hop moves an O or H by over 1.5 Å to another site, or changes what an H is bonded to. It keeps any trapped electrons at every minimum and saddle on its way, and in r²SCAN has a barrier back of at least 0.15 eV. Its barrier is r²SCAN's highest saddle over the start, with no zero-point energy or correction for images. Where it has several, those within 0.1 eV of that one were tested too, and some lower ones, as where its prefactor is large. Its rate adds the waiting time over any of them that lengthens the wait by a quarter or more in some method. An untested one may still be the slowest. A rate is along that one way, and counts no time in any minimum but the start. A hop's end may fall further. A single hop may be undone, so these aren't the activation energies of diffusion. Climbing-image nudged elastic bands (NEBs) ran towards the likeliest neighbouring minima. A saddle was sought at each hump, and any that converged was relaxed down both sides, until saddles, or NEBs with no hump, joined the two ends, or a few rounds had run. The lowest hops found are given, with each sort of end in turn. Rates are from harmonic transition-state theory with quantum modes and no thermal expansion, times Skodje and Truhlar's tunnelling factor for a parabolic barrier. A prefactor is one saddle's rate divided by exp(−barrier/kT), so it includes the zero-point energy, which the barrier leaves out. Every method's rate has r²SCAN's prefactor, in which any other mode within 15 cm⁻¹ of zero counts as 15. The modes are the whole cell's, at the lower cutoff. Structures and charges are r²SCAN's. In, Ga and Zn count as bonded to O within 2.65, 2.35 and 2.5 Å, and to H within 2.45, 2.2 and 2.25. A bond to O is broken or made if it passes that by 0.15 Å on both sides. Coordinates are in Å from the O, the vacant site, the H or the middle of two H.", "film's_making": "The film is modelled by 8 cubic, periodic and stoichiometric cells of 171 atoms, with no surface and no hydrogen of their own. A learned potential cooled each from a melt, at 10 K/ps from 1,900 to 700 K, at no pressure. r²SCAN relaxed the cells to zero pressure, though a cube keeps a shear stress of about 1 GPa, and aged them: it put a vacancy (neutral, and +2) or a proton at each O, or a hydride beside each metal atom, relaxed, undid that and relaxed again, and kept any form that was over 0.04 eV lower with no O–O or metal–metal bond. A wider search can still find lower ones. A sputtered or ALD film isn't made so, and its structure may differ.", "known_errors": "At 34 sites r²SCAN's search was repeated with twice the effort and another seed. Of their 50 lowest barriers, 37 stayed within 0.05 eV. The rest moved by a median of 24%, and three several-fold, mostly as the defect began in another form. At the full cutoff and with opposite finite differences, 12 hops' r²SCAN prefactors moved by 0.08 of a decade (root mean square; 20%), but the harmonic approximation itself wasn't tested. Converged again in cells eight times as large, in r²SCAN at the lower cutoff, 61 barriers moved by 0.10 eV (root mean square; 12% of their mean), and most where the defect rearranges the film widely. Nine more had saddles whose filled level lay over r²SCAN's conduction edge or within 0.3 eV of it, and at least four of those ionised. Even with their electrons kept at the defect, the nine fell by 25% on average (17% in HSE06 at those structures), and two by over 75%. At the same structures, 31 r²SCAN barriers differed in VASP by 0.05 eV (root mean square; 6%). Against the RPA at the same structures, 36 barriers of defects with H were on average 12% lower in r²SCAN, and 7 to 8% in HSE06 and DD-PBE0, while HISS's scattered by 12%. For 24 of bare vacancies, the root mean square difference was 5% in HSE06 and DD-PBE0, 10% in r²SCAN and 14% in HISS.", "lab_check": "We found no measured barrier or rate that is known to be this defect's, so these values are unchecked. Models of films' anneals and transistors' drift that were built on like calculations have missed their tests against measurements.", "cell": {"atoms": "In18 Ga36 Zn18 O99", "side_Å": 13.03, "film's_density_g/cm³": 5.66}, "site": "cell 5, site 151 (InGa2), an O that was chosen at random, apart from its cell's others", "charges": [{"charge": "+1", "start": {"vacant_O_site_in_the_perfect_film": {"its_metals_(and_how_many_O_each_has)": "Ga at 1.82 Å (4 O), Ga at 1.94 Å (4 O), In at 2.10 Å (5 O)", "Bader_charge_e": -1.32, "electron's_potential_energy_over_the_mean_at_O_eV": -0.41}, "hydrogen_is": "H on metal", "hydrogen": [{"nearest_O_Å": 2.594, "its_metals": "Ga at 1.61 Å (3 O), In at 2.00 Å (5 O)", "Bader_charge_e": -0.46}]}, "search": "36 relaxations at neighbouring places, 23 NEBs and 30 saddles", "hops": [{"hop": "from H on metal to a hydroxyl", "saddles_on_the_way": 1, "H_moves_Å": [1.95], "film's_change": {"furthest_move": "Ga by 0.45 Å"}, "saddle": {"its_unstable_mode_moves_most": "H", "hydrogen": [{"nearest_O_Å": 1.431, "next_O_Å": 2.7, "between_those_O_Å": 3.4, "nearest_O's_metals": "Ga at 1.91 Å (4 O), Zn at 1.96 Å (4 O), In at 2.27 Å (5 O)", "its_metals": "Ga at 1.71 Å (3 O)", "Bader_charge_e": 0.01}], "atoms_within_3.5_Å_of_the_moving_H_xyz": "H 0.00 0.00 0.00; O -0.03 -1.43 -0.12; Ga -0.42 1.34 -0.98; Zn 1.21 -1.49 1.40; O -2.28 0.91 -1.13; O 2.51 -0.09 1.12; O 0.57 1.18 -2.53; In 1.58 2.11 1.12; Ga -1.62 -2.47 -0.27; Ga -0.87 0.35 2.83; O 0.33 -0.92 3.10; In 1.00 -2.48 -1.84; Ga 3.23 0.02 -0.61; O 2.74 1.80 -0.90; O -0.04 1.97 2.82; O -2.52 -0.12 2.42", "imaginary_wavenumber_cm⁻¹": 1167}, "end": {"hydrogen_is": "a hydroxyl", "hydrogen": [{"nearest_O_Å": 0.974, "next_O_Å": 2.51, "between_those_O_Å": 3.32, "nearest_O's_metals": "Ga at 1.96 Å (4 O), Zn at 2.02 Å (4 O), In at 2.36 Å (5 O)", "Bader_charge_e": 0.55}], "trapped_electrons": {"of_the_highest_filled_level": "Ga with 3 O has 20% (and gains 0.80 e), In with 5 O has 12% (and gains 0.40 e)", "closest_of_those_metals": "Ga–In at 2.66 Å, against 3.30 in the perfect film"}}, "end_over_the_start_eV": {"r²SCAN": 0.32, "HSE06": 0.22, "DD-PBE0": 0.22, "HISS": 0.26, "HSE06, relaxed": 0.21}, "barrier_eV": {"r²SCAN": 1.1, "HSE06": 1.16, "DD-PBE0": 1.2, "HISS": 1.34, "HSE06, relaxed": 1.17}, "barrier's_range_across_methods": {"eV": 0.24, "percent_of_their_mean": 20}, "repeats": [{"method": "Exact exchange with RPA correlation in our DFT code, on r²SCAN's orbitals, with a screening cutoff of 200 eV and at the same k-point and structures. The program warns of so coarse a mesh, but in one InGaZnO₄ cell a 2×2×2 one moved a level and two barriers by under 0.01 eV (about 1% of a barrier).", "barrier_eV": 1.29}], "zero-point_change_eV": -0.07, "rates": {"100 °C": {"prefactor_THz": 390.0, "log10_of_the_rate_per_second": {"r²SCAN": -0.2, "HSE06": -1.1, "DD-PBE0": -1.6, "HISS": -3.4, "HSE06, relaxed": -1.2}, "range_in_decades": 3.2, "H's_rate_over_D's": 3.4}, "250 °C": {"prefactor_THz": 150.0, "log10_of_the_rate_per_second": {"r²SCAN": 3.6, "HSE06": 3.0, "DD-PBE0": 2.6, "HISS": 1.3, "HSE06, relaxed": 2.9}, "range_in_decades": 2.3, "H's_rate_over_D's": 2.1}, "400 °C": {"prefactor_THz": 100.0, "log10_of_the_rate_per_second": {"r²SCAN": 5.8, "HSE06": 5.3, "DD-PBE0": 5.0, "HISS": 4.0, "HSE06, relaxed": 5.2}, "range_in_decades": 1.8, "H's_rate_over_D's": 1.8}}}, {"hop": "H moves among the metals", "saddles_on_the_way": 3, "H_moves_Å": [2.53], "film's_change": {"furthest_move": "O by 2.18 Å", "move_over_0.5_Å": "6 O, 1 Zn, 1 Ga and 3 In", "bonds_broken": "4 In–O, 1 Ga–O and 1 Zn–O", "bonds_made": "2 In–O, 3 Ga–O and 2 Zn–O"}, "saddle": {"its_unstable_mode_moves_most": "H", "hydrogen": [{"nearest_O_Å": 2.309, "its_metals": "In at 1.89 Å (4 O), Zn at 2.21 Å (5 O)", "Bader_charge_e": -0.43}], "atoms_within_3.5_Å_of_the_moving_H_xyz": "H 0.00 0.00 0.00; In 1.81 -0.17 0.50; Zn -0.12 1.97 -1.00; Ga -0.08 -1.50 -1.73; O -0.50 0.36 -2.22; O 0.39 -2.35 -0.11; O 1.68 1.70 -0.40; O 0.46 -0.61 2.34; Ga -0.38 -2.14 1.71; Ga -2.38 0.18 -1.73; O -2.25 1.87 -0.99; Zn -2.62 1.35 0.96; O -1.94 -1.73 -1.82; Ga -0.18 0.79 3.32; O -0.95 3.31 0.61", "imaginary_wavenumber_cm⁻¹": 168}, "end": {"hydrogen_is": "H on metal", "hydrogen": [{"nearest_O_Å": 2.579, "its_metals": "Zn at 1.64 Å (5 O), Zn at 2.15 Å (5 O)", "Bader_charge_e": -0.48}]}, "end_over_the_start_eV": {"r²SCAN": 0.37, "HSE06": 0.35, "DD-PBE0": 0.35, "HISS": 0.37, "HSE06, relaxed": 0.35}, "barrier_eV": {"r²SCAN": 1.14, "HSE06": 1.07, "DD-PBE0": 1.09, "HISS": 1.16, "HSE06, relaxed": 1.08}, "barrier's_range_across_methods": {"eV": 0.09, "percent_of_their_mean": 8}, "zero-point_change_eV": -0.05, "rates": {"100 °C": {"prefactor_THz": 460.0, "log10_of_the_rate_per_second": {"r²SCAN": -0.7, "HSE06": 0.2, "DD-PBE0": 0.0, "HISS": -1.0, "HSE06, relaxed": 0.1}, "range_in_decades": 1.2, "H's_rate_over_D's": 1.4}, "250 °C": {"prefactor_THz": 360.0, "log10_of_the_rate_per_second": {"r²SCAN": 3.6, "HSE06": 4.2, "DD-PBE0": 4.1, "HISS": 3.4, "HSE06, relaxed": 4.2}, "range_in_decades": 0.9, "H's_rate_over_D's": 1.3}, "400 °C": {"prefactor_THz": 310.0, "log10_of_the_rate_per_second": {"r²SCAN": 6.0, "HSE06": 6.5, "DD-PBE0": 6.4, "HISS": 5.8, "HSE06, relaxed": 6.4}, "range_in_decades": 0.7, "H's_rate_over_D's": 1.2}}}, {"hop": "from H on metal to a hydroxyl", "saddles_on_the_way": 1, "H_moves_Å": [2.68], "film's_change": {"furthest_move": "Ga by 0.75 Å", "move_over_0.5_Å": "1 Ga", "bonds_broken": "2 In–O and 1 Ga–O", "bonds_made": "1 Ga–O"}, "saddle": {"its_unstable_mode_moves_most": "H", "hydrogen": [{"nearest_O_Å": 1.529, "its_metals": "Ga at 1.71 Å (3 O), In at 2.12 Å (5 O)", "Bader_charge_e": -0.12}], "atoms_within_3.5_Å_of_the_moving_H_xyz": "H 0.00 0.00 0.00; O -0.73 0.91 -0.99; Ga -0.22 -1.59 -0.58; In 1.63 -0.05 1.36; O 1.19 1.90 0.79; O 0.70 -1.24 -2.13; O -2.07 -1.42 -0.72; Ga -2.57 0.52 -0.62; Zn -0.53 2.65 0.11; O 2.90 -0.42 -0.60; Zn -0.56 0.66 -2.93; O 0.06 -0.23 3.21; Ga 2.31 0.06 -2.39; O -2.61 2.24 0.07; O 0.02 -3.45 -0.01", "imaginary_wavenumber_cm⁻¹": 1177}, "end": {"hydrogen_is": "a hydroxyl", "hydrogen": [{"nearest_O_Å": 0.978, "next_O_Å": 1.89, "between_those_O_Å": 2.71, "nearest_O's_metals": "Zn at 1.94 Å (5 O), Ga at 2.03 Å (5 O), Zn at 2.27 Å (5 O)", "Bader_charge_e": 0.59}], "trapped_electrons": {"of_the_highest_filled_level": "Ga with 3 O has 21% (and gains 0.69 e), In with 4 O has 16% (and gains 0.49 e)", "closest_of_those_metals": "Ga–In at 2.68 Å, against 3.30 in the perfect film"}}, "end_over_the_start_eV": {"r²SCAN": -0.46, "HSE06": -0.59, "DD-PBE0": -0.58, "HISS": -0.55, "HSE06, relaxed": -0.59}, "barrier_eV": {"r²SCAN": 1.22, "HSE06": 1.28, "DD-PBE0": 1.33, "HISS": 1.47, "HSE06, relaxed": 1.28}, "barrier's_range_across_methods": {"eV": 0.25, "percent_of_their_mean": 19}, "zero-point_change_eV": -0.07, "rates": {"100 °C": {"prefactor_THz": 350.0, "log10_of_the_rate_per_second": {"r²SCAN": -1.9, "HSE06": -2.7, "DD-PBE0": -3.4, "HISS": -5.3, "HSE06, relaxed": -2.8}, "range_in_decades": 3.4, "H's_rate_over_D's": 3.1}, "250 °C": {"prefactor_THz": 140.0, "log10_of_the_rate_per_second": {"r²SCAN": 2.4, "HSE06": 1.8, "DD-PBE0": 1.4, "HISS": 0.0, "HSE06, relaxed": 1.8}, "range_in_decades": 2.4, "H's_rate_over_D's": 2.0}, "400 °C": {"prefactor_THz": 100.0, "log10_of_the_rate_per_second": {"r²SCAN": 4.9, "HSE06": 4.4, "DD-PBE0": 4.1, "HISS": 3.0, "HSE06, relaxed": 4.4}, "range_in_decades": 1.9, "H's_rate_over_D's": 1.7}}}]}], "note_on_the_runs": "A run of rough relaxations has up to four, with the time of all and the steps of the longest.", "run_times": ["rough r²SCAN relaxations of a search, in our DFT code, 9 runs (171 atoms): 385 to 759 s each on 8 vCPUs (AMD EPYC).", "rough r²SCAN bands, with their saddles and descents, in our DFT code, 23 runs (171 atoms): 167 to 2,391 s each on 8 vCPUs (AMD EPYC, Intel Xeon).", "r²SCAN saddle search and single point, in our DFT code, 3 runs (171 atoms): 215 to 304 s each on 8 vCPUs (AMD EPYC).", "single points in HSE06, DD-PBE0, HISS, with the search for lower states, in our DFT code, 6 runs (171 atoms): 37 to 54 s each on one H200.", "HSE06 saddle search and single point, in our DFT code, 3 runs (171 atoms): 30 to 43 s each on one H200.", "r²SCAN relaxation and single point, in our DFT code, 3 runs (171 atoms): 226 to 286 s each on 8 vCPUs (AMD EPYC).", "HSE06 relaxation and single point, in our DFT code, 3 runs (171 atoms): 26 to 38 s each on one H200.", "the whole cell's rough r²SCAN force constants, by finite differences, in our DFT code, 4 runs (171 atoms): 165 to 198 s each on one H200.", "single point with r²SCAN, then the RPA, in our DFT code, 2 runs (171 atoms): 91 to 94 s each on one H200.", "the whole cell's rough r²SCAN force constants, by finite differences, in our DFT code (171 atoms): 242 s on one H100.", "single points in r²SCAN, HSE06, DD-PBE0, HISS, with the search for lower states, in our DFT code, 2 runs (171 atoms): 41 to 44 s each on one H100."]}